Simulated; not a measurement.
{"property": "segregation of a dopant, solute or vacancy to a planar fault", "host": "AlAs", "host_structure": "zinc-blende", "fault": "intrinsic stacking fault on (1 1 1)", "guest": "B on a site of Al, neutral", "series": ["Guests on sites of Al at the intrinsic stacking fault on (1 1 1) in zinc-blende AlAs"], "definition": "A segregation energy is that of the cell with the guest at a site, less that with it at the reference, 12.7 Å from the fault's middle. A negative one means that the fault binds the guest. The record is for this charge alone, which needn't be the stable one.", "method": "r²SCAN, with plane waves and PAW, in a fixed periodic cell of 192 sites, in which the faults lie 26 Å apart and the guest 13.9 Å from its images. The learned potential PET-MAD, which knows no charge, relaxed 20 starts, with the guest or its neighbours pushed off each site. r²SCAN relaxed every atom, from each ideal site, shaken and without symmetry. The plane waves faded out smoothly about a cutoff of 390 eV, with Gaussian smearing of 0.01 eV, and energies are taken to zero width. The k-mesh was 2×2×1, shifted off Γ. The DFT code's search for lower electronic states ran on each final structure, and included magnetic ones. HSE06 and PBEsol repeated the main sites as single points on r²SCAN's structures, at 300 and 300 eV. The structures were scaled by 0.999 for PBEsol, which brings the pure host to that functional's own volume. There is no spin–orbit coupling, and no vibration or temperature. Neighbours are listed out to 3.00 Å, or to 1.22 times the nearest one's distance if that is more.", "known_errors": "No segregation energy has been checked against a measurement. Wider or longer cells moved ten guests' energies by 0.003 eV (3%) on average, and at most by 0.019. A search with about three times the starts, and harder shakes, changed one of 32 cases drawn at random by over 0.01 eV: an interstitial H, by 0.08. None of those guests had a lone pair.", "segregation_energy_on_the_site_nearest_the_fault's_middle_eV": {"r2SCAN": 0.033, "HSE06": 0.026, "PBEsol": 0.023}, "agreement": "The methods agree on the sign. They span 0.01, or 37% of their mean size.", "lowest_site_near_the_fault": {"height_ang": 3.7, "segregation_energy_eV": {"r2SCAN": -0.009, "HSE06": -0.011, "PBEsol": -0.012}}, "sites": [{"height_ang": 0.41, "segregation_energy_eV": {"r2SCAN": 0.033, "HSE06": 0.026, "PBEsol": 0.023}, "r2SCAN": {"without_the_guest": {"stacking": "hexagonal", "neighbours_ang": "3 As at 2.461, 1 As at 2.467", "bader_charge_e": 2.11}, "neighbours_ang": "3 As at 2.175, 1 As at 2.188", "move_off_the_site_ang": 0.01, "bader_charge_e": 0.28, "gap_on_a_mesh_that_misses_the_band_edges_eV": 2.07}}, {"height_ang": -2.88, "segregation_energy_eV": {"r2SCAN": 0.049, "HSE06": 0.045, "PBEsol": 0.044}, "r2SCAN": {"without_the_guest": {"stacking": "hexagonal", "neighbours_ang": "3 As at 2.461, 1 As at 2.467", "bader_charge_e": 2.11}, "neighbours_ang": "3 As at 2.178, 1 As at 2.194", "move_off_the_site_ang": 0.01, "bader_charge_e": 0.27, "gap_on_a_mesh_that_misses_the_band_edges_eV": 2.09}}, {"height_ang": 3.7, "segregation_energy_eV": {"r2SCAN": -0.009, "HSE06": -0.011, "PBEsol": -0.012}, "r2SCAN": {"without_the_guest": {"stacking": "cubic", "neighbours_ang": "4 As at 2.459", "bader_charge_e": 2.11}, "neighbours_ang": "1 As at 2.171, 3 As at 2.176", "move_off_the_site_ang": 0.01, "bader_charge_e": 0.28, "gap_on_a_mesh_that_misses_the_band_edges_eV": 2.09}}, {"height_ang": 10.25, "segregation_energy_eV": {"r2SCAN": 0.0}, "r2SCAN": {"without_the_guest": {"stacking": "cubic", "neighbours_ang": "4 As at 2.459", "bader_charge_e": 2.11}, "neighbours_ang": "1 As at 2.173, 3 As at 2.178", "move_off_the_site_ang": 0.0, "bader_charge_e": 0.27, "gap_on_a_mesh_that_misses_the_band_edges_eV": 2.09}}, {"height_ang": -12.72, "role": "the reference", "stands_at_eV": 0.0, "r2SCAN": {"without_the_guest": {"stacking": "cubic", "neighbours_ang": "4 As at 2.459", "bader_charge_e": 2.11}, "neighbours_ang": "2 As at 2.176, 2 As at 2.179", "move_off_the_site_ang": 0.0, "bader_charge_e": 0.27, "gap_on_a_mesh_that_misses_the_band_edges_eV": 2.09}}], "change_in_the_fault's_energy_for_each_percent_of_those_sites_mJ_per_m2": {"about": "It's an estimate for dilute guests spread at random, with no segregation. One part sums the energies on the 3 atomic planes of Al nearest the fault, and is uncertain by about 0.2, from the reference alone. The other is from the fault's own stress, as each per cent changes the lattice by −0.151%, taken as alike along all axes.", "r2SCAN": 0.1, "its_parts": {"from_the_sites": 0.8, "from_the_lattice": -0.7}}, "relaxation_volume_at_the_reference_from_the_cell's_pressure_r2SCAN_ang3": -20.8, "clean_fault_r2SCAN": {"energy_mJ_per_m2": 27.0, "expansion_along_the_normal_ang": 0.024, "volume_for_each_site_ang3": 22.91}, "perfect_crystal_r2SCAN": {"space_group": "F-43m (216)", "unstrained_cell_to_which_the_indices_refer": {"a_ang": 5.679, "b_ang": 5.679, "c_ang": 5.679, "alpha": 90.0, "beta": 90.0, "gamma": 90.0}, "bulk_modulus_at_fixed_shape_and_sites_GPa": 76, "unstrained_gap_eV": 1.81}, "structures_r2SCAN": {"about": "The atoms are those nearest the guest, in Å from it, with z along the fault's normal.", "cell_ang": [[12.047, -6.955, 0.0], [0.0, 13.91, 0.0], [0.0, 0.0, 26.253]], "at_a_height_of_0.41_ang": ["B 0.000 0.000 0.000", "As -1.774 -1.024 -0.728", "As 0.000 2.049 -0.729", "As 1.775 -1.025 -0.729", "As 0.000 -0.001 2.188", "Al 1.983 3.398 0.011", "Al 3.934 0.019 0.012", "Al -1.951 -3.416 0.011", "Al 1.951 -3.417 0.011", "Al -3.934 0.019 0.011", "Al -1.983 3.398 0.011", "Al -1.973 -1.140 3.212", "Al 0.000 2.278 3.212", "Al 1.973 -1.140 3.212", "Al -1.960 -1.131 -3.224", "Al 1.960 -1.131 -3.224", "Al 0.001 2.264 -3.225", "As 0.000 0.000 -4.147"], "at_the_reference": ["B 0.000 0.000 0.000", "As 0.000 0.000 2.174", "As 1.779 1.027 -0.724", "As 0.000 -2.055 -0.724", "As -1.780 1.027 -0.724", "Al -1.972 -1.140 3.199", "Al 1.974 -1.139 3.198", "Al 0.001 2.278 3.198", "Al 1.957 1.129 -3.213", "Al 0.000 -2.260 -3.213", "Al -1.958 1.130 -3.213", "Al 1.958 3.415 0.004", "Al 3.936 -0.013 0.004", "Al -1.979 -3.403 0.004", "Al 1.979 -3.403 0.004", "Al -3.937 -0.012 0.004", "Al -1.958 3.415 0.004"]}, "run_times": ["r²SCAN relaxation of the perfect crystal, in the DFT code (2 atoms): 7 s on 8 vCPUs (AMD EPYC).", "r²SCAN relaxation of a fault, with single points of it and of the perfect crystal, in the DFT code (16 atoms): 43 s on 16 vCPUs (AMD EPYC).", "a search of a guest's sites and forms on the learned potential PET-MAD (192 atoms): 95 s on 16 vCPUs (AMD EPYC).", "r²SCAN runs of the wide cell without a guest, in the DFT code, 2 runs (192 atoms): 21 to 117 s each on 16 vCPUs (AMD EPYC).", "r²SCAN relaxation and single point of a guest at one site, in the DFT code, 5 runs (192 atoms): 404 to 520 s each on 16 vCPUs (AMD EPYC).", "HSE06 single points on r²SCAN's structures, in the DFT code (192 atoms): 69 s on one H100.", "PBEsol search for the perfect crystal's volume, in the DFT code (2 atoms): 4 s on 8 vCPUs (AMD EPYC).", "PBEsol single points on r²SCAN's structures, in the DFT code, 4 runs (192 atoms): 142 to 166 s each on 16 vCPUs (AMD EPYC)."]}